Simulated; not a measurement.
{"material": "P31c Si₃N₄(10-10) on Pnma YFeO₃(001)", "family": "junctions of semiconductors and insulators", "design": {"substrate": "YFeO3", "film": "Si3N4 P31c", "fit": 1}, "method": "One abrupt interface between two stoichiometric slabs in vacuum, at 0 K, with the film strained to the substrate. Indices are on the axes of each space group's standard setting. Each crystal was relaxed beforehand in r²SCAN+rVV10 in VASP. The learned potential PET-MAD ranked its faces and endings, and with D3 chose the arrangement, and but for magnetic metals and some other magnets set the film's thinning and inner displacements and each slab's far face, which DFT holds as they are. r²SCAN+rVV10 in our DFT code (PAW, 480 eV, dipole correction) relaxed up to 6 Å on each side of the interface, and the same atoms of each slab alone, for up to three pairs of endings. The values are those of the pair with the highest work of separation less the cost of its two cuts, which is the potential's less what the bare slabs gain in DFT. Band edges are those of the unstrained bulk crystals in HSE06, plus any spin–orbit shift from r²SCAN in VASP, lined up by the atoms' potentials in each slab's middle, and followed to the interface along any field there.", "check_against_measurements": {"summary": "The valence offsets were compared with published measurements on 103 pairs, whatever face was measured, and the conduction offsets on 40, many of them derived from measured gaps. They were 0.91 and 0.93 eV off (root mean square). Half of the valence offsets were within 0.38 eV, but 19 missed by over 1 eV, and the worst by 3.9 eV. Sorted afterwards, those with a face that is said to be made neutral by a partly filled plane, or with a warning of a field, did no better than predicting no change, and those with a gap of over 6 eV were about 1.2 eV off. The work and the dipole are unchecked. About a fifth of the library was added after this comparison: most of its magnets, ordered alloys and semimetals, every crystal of over 24 atoms, and those with Pr, Nd or a noble gas.", "properties": {"valence offset": {"bar": "missed, with a mean error in a change of 0.92 eV, against a bar of 0.35 and 1.76 for predicting no change", "least_change_taken_as_resolved": "0.95 eV"}, "conduction offset": {"bar": "missed, with a mean error in a change of 0.70 eV, against a bar of 0.35 and 1.42 for predicting no change", "least_change_taken_as_resolved": "0.95 eV"}}}, "warnings": ["HSE06 can miss a magnet's gap by over 1 eV. It makes those of iron(III)'s and chromium(III)'s oxides too wide, and those of manganese(II)'s compounds too narrow.", "Only those faces of Si₃N₄ that have small cells were tried, so it may have one of lower energy.", "Nothing tests how far the two crystals would react in time, or whether this interface could be grown. Other faces, endings or oxygen contents can give very different values."], "caution": "Some of these results are doubtful; see the notes after them.", "substrate": {"formula": "YFeO3", "space_group": "Pnma", "lattice_lengths_A": [5.588, 7.568, 5.253], "face": "(001)", "cells_in_the_ending": 1, "outer_planes_before_relaxing": "O₂, O at 0.4 Å, Y₂Fe₂ at 1.0 Å, O at 1.6 Å", "on_the_relaxed_bare_face": "each element's outermost atom lies at a depth of 0.0 Å for O, 0.8 Å for Y and 0.9 Å for Fe", "space_group_note": "The group is that without the spins. The cell was relaxed in a magnetic order of lower symmetry.", "hse06_gap_eV": 3.63, "r2scan_rvv10_gap_without_spin_orbit_coupling_eV": 1.64, "spin_orbit_coupling_included": false, "bare_ionisation_energy_eV": 6.52, "bare_electron_affinity_eV": 2.89}, "film": {"formula": "Si3N4", "space_group": "P31c", "lattice_lengths_A": [7.744, 7.744, 5.614], "face": "(10-10)", "cells_in_the_ending": 1, "outer_planes_before_relaxing": "N₂, Si₂N at 0.5 Å, Si at 1.1 Å, Si at 1.7 Å (the cut goes through a plane of N₄, and leaves it partly filled, with N₂)", "on_the_relaxed_bare_face": "each element's outermost atom lies at a depth of 0.0 Å for N and 0.7 Å for Si", "note": "The lattice lengths are the unstrained crystal's, and the bare levels the strained film's.", "hse06_gap_eV": 6.14, "r2scan_rvv10_gap_without_spin_orbit_coupling_eV": 5.31, "spin_orbit_coupling_included": false, "bare_ionisation_energy_eV": 8.36, "bare_electron_affinity_eV": 2.22}, "fit": "1 cell of Si₃N₄(10-10) on 1 of YFeO₃(001), with [0001] along [100], in 42.3 Å² and 174 atoms; the film is strained by −0.4% and −2.3% in the plane and +0.9% along its normal", "values": {"valence_offset_eV": 1.26, "conduction_offset_eV": 3.78, "work_of_separation_J_per_m2": 4.04, "shortest_distance_across_A": 1.67, "interface_dipole_eV": 3.1, "alignment": "staggered (type II), with the lower conduction edge in YFeO₃ and the higher valence edge in Si₃N₄"}, "standard_errors": {}, "definitions": {"valence_offset_eV": "The film's valence edge less the substrate's.", "conduction_offset_eV": "The film's conduction edge less the substrate's.", "work_of_separation_J_per_m2": "The energy to part the interface into two relaxed slabs, with the film still strained.", "shortest_distance_across_A": "The shortest distance between an atom of the substrate and one of the film.", "interface_dipole_eV": "How far joining raises the film's levels against the substrate's, from where a common vacuum level puts them."}, "search": ["the learned potential PET-MAD, with D3's dispersion, relaxed 32 placings of 2 pairs of endings, and has a work of separation of 4.32 J/m² for this one", "YFeO₃ ends, before relaxing and in one cell of its face, in O₂, O at 0.4 Å, Y₂Fe₂ at 1.0 Å, O at 1.6 Å", "Si₃N₄ ends, before relaxing and in one cell of its face, in N₂, Si₂N at 0.5 Å, Si at 1.1 Å, Si at 1.7 Å (the cut goes through a plane of N₄, and leaves it partly filled, with N₂)", "the potential has no spin, and was given Ga in place of Fe"], "other_endings": [], "bonding": "shortest distance across 1.67 Å (Si–O, the film's atom first); contacts within 1.17 times their covalent radii and 0.7 Å of both atoms' shortest: Si–O 7.1 per nm² at 1.67–1.69 Å, N–Fe 4.7 per nm² at 1.89–2.00 Å, N–Y 7.1 per nm² at 2.14–2.52 Å, Si–Y 2.4 per nm² at 3.01 Å", "magnetism": ["bulk YFeO₃ is antiferromagnetic, with 4.0 µB on Fe, which came lowest from 4 collinear starts in VASP's r²SCAN before it was relaxed, by 82 meV for each magnetic atom; longer and non-collinear orders weren't tried, and the real crystal's may differ", "in our DFT code's spheres, which differ from VASP's, its magnetic atoms nearest the interface have 3.6 to 3.8 µB on Fe, against 3.6 µB on Fe at the bare face; inside the slab they have 3.8 µB on Fe", "YFeO₃'s cells are counted as magnetic ones, and its slab's moments needn't cancel", "YFeO₃'s edges leave out spin–orbit coupling", "with spins started as in the bulk, the joined cell has 0.0 µB, and its parts 0.0"], "moments_of_the_structures_atoms_bohr_magnetons": [-0.17, 0.17, -0.0, -0.0, 3.62, -3.62, 0.0, 0.0, 0.04, -0.04, -0.07, 0.07, -0.0, -0.0, -3.76, 3.76, -0.0, 0.0, -0.01, 0.01, 0.0, -0.01, -0.0, 0.0, 3.78, -3.78, -0.0, -0.0, 0.01, -0.01, -0.01, 0.01, 0.0, -0.0, -3.79, 3.79, 0.0, -0.0, -0.01, 0.01, 0.01, -0.01, -0.0, 0.0, 3.79, -3.79, 0.0, -0.0, 0.01, -0.01, -0.01, 0.01, 0.0, 0.0, -3.79, 3.79, -0.0, 0.0, -0.01, 0.01, 0.01, -0.01, -0.0, -0.0, 3.78, -3.77, 0.0, 0.0, 0.01, -0.01, 0.0, 0.01, 0.01, 0.0, -3.76, 3.76, -0.0, -0.0, -0.04, -0.03, 0.06, -0.04, -0.06, 0.0, 3.82, -3.64, 0.0, 0.01, -0.1, 0.08, 0.0, 0.0, 0.0, 0.0, -0.0, -0.0, -0.0, 0.0, -0.0, 0.0, 0.0, 0.0, -0.0, -0.0, -0.0, -0.0, 0.0, 0.0, 0.0, 0.0, -0.0, 0.0, -0.0, 0.0, -0.0, 0.0, 0.0, 0.0, 0.0, -0.0, 0.0, 0.0, 0.0, -0.0, 0.0, -0.0, -0.0, -0.0, -0.0, -0.0, -0.0, -0.0, -0.0, -0.0, -0.0, -0.0, -0.0, -0.0, -0.0, -0.0, -0.0, 0.0, -0.0, 0.0, -0.0, -0.0, -0.0, -0.0, 0.0, 0.0, -0.0, -0.0, -0.0, -0.0, 0.0, -0.0, -0.0, -0.0, -0.0, -0.0, -0.0, -0.0, -0.0, -0.01, 0.01, -0.0, 0.0, -0.0, -0.0, -0.0, 0.0, 0.11, -0.01, -0.12], "structure": {"cell_A": [[5.588, 0.0, 0.0], [0.0, 7.568, 0.0], [0.0, 0.0, 57.6]], "symbols": "O O O Y Fe Fe Y O O O O O O Y Fe Fe Y O O O O O O Y Fe Fe Y O O O O O O Y Fe Fe Y O O O O O O Y Fe Fe Y O O O O O O Y Fe Fe Y O O O O O O Y Fe Fe Y O O O O O O Y Fe Fe Y O O O O O O Y Fe Fe Y O O O N N N Si Si Si Si N N N N N Si Si Si Si N N N N N Si Si Si Si N N N N N N Si Si Si Si N N N N N Si Si Si Si N N N N N Si Si Si Si N N N N N N Si Si Si Si N N N N N Si Si Si Si N N N N N Si Si Si Si N N N", "substrate_atoms": 90, "positions_from_the_learned_potential_A": [[1.86, 3.61, 6.99], [1.86, 0.18, 6.99], [0.15, 5.67, 7.44], [2.99, 1.89, 7.75], [0.19, 7.55, 7.89], [0.19, 3.8, 7.88], [2.46, 5.68, 7.81], [5.29, 1.89, 8.06], [3.95, 4.16, 8.82], [3.95, 7.19, 8.82], [1.1, 4.12, 9.55], [1.1, 7.22, 9.55], [2.59, 1.89, 9.89], [5.21, 5.67, 10.27], [2.82, 7.56, 10.44], [2.82, 3.79, 10.44], [0.39, 1.89, 10.55], [3.02, 5.68, 10.98], [4.48, 3.34, 11.47], [4.48, 0.44, 11.47], [1.7, 3.35, 12.04], [1.7, 0.43, 12.04], [0.22, 5.68, 12.47], [3.19, 1.89, 12.95], [0.0, 0.0, 13.05], [0.0, 3.78, 13.05], [2.4, 5.68, 13.15], [5.37, 1.89, 13.63], [3.89, 4.21, 14.06], [3.89, 7.14, 14.06], [1.09, 4.21, 14.67], [1.09, 7.14, 14.67], [2.58, 1.89, 15.1], [5.2, 5.68, 15.58], [2.79, 0.0, 15.68], [2.79, 3.78, 15.68], [0.39, 1.89, 15.78], [3.01, 5.68, 16.26], [4.5, 3.35, 16.69], [4.5, 0.43, 16.69], [1.7, 3.35, 17.3], [1.7, 0.43, 17.3], [0.22, 5.68, 17.72], [3.19, 1.89, 18.21], [0.0, 0.0, 18.3], [0.0, 3.78, 18.3], [2.4, 5.68, 18.4], [5.37, 1.89, 18.89], [3.89, 4.21, 19.31], [3.89, 7.14, 19.31], [1.09, 4.21, 19.92], [1.09, 7.14, 19.92], [2.58, 1.89, 20.35], [5.2, 5.68, 20.83], [2.79, 0.0, 20.93], [2.79, 3.78, 20.93], [0.39, 1.89, 21.03], [3.01, 5.68, 21.51], [4.5, 3.35, 21.94], [4.5, 0.43, 21.94], [1.7, 3.35, 22.55], [1.7, 0.43, 22.55], [0.22, 5.68, 22.98], [3.19, 1.89, 23.46], [0.0, 0.0, 23.56], [0.0, 3.78, 23.56], [2.4, 5.68, 23.66], [5.37, 1.89, 24.14], [3.89, 4.18, 24.6], [3.89, 7.15, 24.58], [1.06, 4.21, 25.15], [1.09, 7.16, 25.14], [2.61, 1.88, 25.64], [5.18, 5.72, 26.02], [2.76, 7.55, 26.18], [2.73, 3.78, 26.12], [0.38, 1.87, 26.34], [2.96, 5.67, 26.67], [4.48, 3.37, 27.34], [4.48, 0.41, 27.25], [1.73, 3.38, 27.7], [1.61, 0.37, 27.74], [0.04, 5.7, 28.18], [3.16, 1.82, 28.5], [5.49, 7.44, 29.05], [5.2, 4.03, 28.92], [2.27, 5.45, 28.77], [5.28, 1.74, 29.71], [3.66, 4.19, 30.14], [3.67, 7.05, 29.78], [2.42, 0.1, 50.06], [4.5, 5.52, 50.61], [3.72, 2.76, 50.46], [4.61, 3.99, 49.94], [3.41, 6.35, 49.75], [3.46, 1.5, 49.44], [1.07, 0.49, 48.79], [5.06, 1.23, 48.55], [2.21, 1.66, 48.24], [5.42, 3.97, 48.38], [3.66, 6.1, 48.07], [0.96, 6.6, 47.85], [5.23, 5.52, 47.59], [5.25, 2.56, 47.33], [2.42, 6.42, 46.95], [2.44, 1.79, 46.58], [3.79, 2.82, 46.35], [0.88, 2.35, 46.06], [2.76, 0.21, 45.96], [5.03, 5.18, 45.9], [2.22, 5.15, 45.82], [3.64, 4.26, 45.43], [0.79, 5.26, 44.86], [0.79, 2.38, 44.32], [2.44, 7.53, 44.29], [0.91, 6.76, 44.03], [2.21, 1.58, 43.75], [3.58, 3.99, 43.72], [0.79, 3.99, 43.72], [5.0, 1.58, 43.69], [3.71, 6.76, 43.42], [5.24, 7.53, 43.15], [3.58, 2.38, 43.13], [3.58, 5.26, 42.58], [0.79, 4.28, 42.02], [4.99, 5.17, 41.58], [2.2, 5.18, 41.57], [5.55, 0.18, 41.46], [3.69, 2.32, 41.4], [0.91, 2.84, 41.08], [5.21, 1.73, 40.8], [5.22, 6.43, 40.41], [2.43, 2.64, 40.26], [2.42, 5.51, 39.87], [3.7, 6.63, 39.59], [0.89, 6.1, 39.28], [2.76, 3.97, 39.21], [5.0, 1.39, 39.11], [2.2, 1.39, 39.09], [3.59, 0.5, 38.65], [0.79, 1.48, 38.09], [0.79, 6.16, 37.55], [2.44, 3.75, 37.52], [0.91, 2.97, 37.26], [2.21, 5.36, 36.98], [3.58, 0.2, 36.95], [0.79, 0.2, 36.95], [5.0, 5.36, 36.92], [3.71, 2.97, 36.65], [5.24, 3.75, 36.38], [3.58, 6.16, 36.36], [3.56, 1.48, 35.81], [0.79, 0.51, 35.25], [4.96, 1.38, 34.82], [2.18, 1.42, 34.79], [5.55, 3.95, 34.69], [3.7, 6.08, 34.65], [0.92, 6.62, 34.32], [5.22, 5.51, 34.04], [5.18, 2.62, 33.65], [2.45, 6.39, 33.53], [2.41, 1.73, 33.07], [3.7, 2.86, 32.78], [0.82, 2.22, 32.52], [2.85, 0.15, 32.52], [4.98, 5.24, 32.34], [2.22, 5.14, 32.36], [3.62, 4.3, 31.82], [0.81, 5.31, 31.4], [0.84, 2.36, 30.78], [2.54, 0.07, 30.85], [1.11, 6.72, 30.45], [2.3, 1.67, 30.45], [0.84, 4.01, 30.31]], "relaxed_positions_A": [[1.86, 3.61, 6.99], [1.86, 0.18, 6.99], [0.15, 5.67, 7.44], [2.99, 1.89, 7.75], [0.19, 7.55, 7.89], [0.19, 3.8, 7.88], [2.46, 5.68, 7.81], [5.29, 1.89, 8.06], [3.95, 4.16, 8.82], [3.95, 7.19, 8.82], [1.1, 4.12, 9.55], [1.1, 7.22, 9.55], [2.59, 1.89, 9.89], [5.21, 5.67, 10.27], [2.82, 7.56, 10.44], [2.82, 3.79, 10.44], [0.39, 1.89, 10.55], [3.02, 5.68, 10.98], [4.48, 3.34, 11.47], [4.48, 0.44, 11.47], [1.7, 3.35, 12.04], [1.7, 0.43, 12.04], [0.22, 5.68, 12.47], [3.19, 1.89, 12.95], [0.0, 0.0, 13.05], [0.0, 3.78, 13.05], [2.4, 5.68, 13.15], [5.37, 1.89, 13.63], [3.89, 4.21, 14.06], [3.89, 7.14, 14.06], [1.09, 4.21, 14.67], [1.09, 7.14, 14.67], [2.58, 1.89, 15.1], [5.2, 5.68, 15.58], [2.79, 0.0, 15.68], [2.79, 3.78, 15.68], [0.39, 1.89, 15.78], [3.01, 5.68, 16.26], [4.5, 3.35, 16.69], [4.5, 0.43, 16.69], [1.7, 3.35, 17.3], [1.7, 0.43, 17.3], [0.22, 5.68, 17.72], [3.19, 1.89, 18.21], [0.0, 0.0, 18.3], [0.0, 3.78, 18.3], [2.4, 5.68, 18.4], [5.37, 1.89, 18.89], [3.89, 4.21, 19.31], [3.89, 7.14, 19.31], [1.09, 4.21, 19.92], [1.09, 7.14, 19.92], [2.58, 1.89, 20.35], [5.2, 5.68, 20.83], [2.79, 0.0, 20.93], [2.79, 3.78, 20.93], [0.39, 1.89, 21.03], [3.01, 5.68, 21.51], [4.5, 3.35, 21.94], [4.5, 0.43, 21.94], [1.7, 3.35, 22.55], [1.7, 0.43, 22.55], [0.22, 5.68, 22.98], [3.19, 1.89, 23.46], [0.0, 0.0, 23.56], [0.0, 3.78, 23.56], [2.4, 5.68, 23.66], [5.37, 1.89, 24.14], [3.87, 4.2, 24.56], [3.87, 7.14, 24.56], [1.07, 4.22, 25.16], [1.08, 7.13, 25.15], [2.56, 1.87, 25.62], [5.16, 5.71, 26.04], [2.74, 7.53, 26.19], [2.73, 3.77, 26.13], [0.36, 1.86, 26.33], [2.97, 5.65, 26.7], [4.43, 3.34, 27.26], [4.47, 0.4, 27.22], [1.65, 3.35, 27.75], [1.58, 0.38, 27.76], [0.07, 5.66, 28.18], [3.18, 1.81, 28.51], [5.54, 7.44, 29.02], [5.3, 3.94, 28.87], [2.32, 5.43, 28.82], [5.29, 1.83, 29.7], [3.69, 4.21, 30.17], [3.67, 7.1, 29.77], [2.43, 0.11, 50.09], [4.5, 5.53, 50.65], [3.72, 2.77, 50.5], [4.62, 4.0, 49.97], [3.42, 6.36, 49.78], [3.47, 1.51, 49.48], [1.07, 0.5, 48.83], [5.06, 1.24, 48.59], [2.21, 1.67, 48.27], [5.42, 3.98, 48.41], [3.66, 6.1, 48.11], [0.96, 6.61, 47.89], [5.23, 5.52, 47.63], [5.25, 2.57, 47.36], [2.43, 6.43, 46.98], [2.44, 1.8, 46.62], [3.79, 2.83, 46.39], [0.89, 2.36, 46.1], [2.76, 0.22, 46.0], [5.03, 5.19, 45.94], [2.23, 5.16, 45.86], [3.64, 4.27, 45.46], [0.79, 5.27, 44.9], [0.79, 2.39, 44.35], [2.45, 7.54, 44.33], [0.92, 6.77, 44.07], [2.21, 1.59, 43.79], [3.58, 3.99, 43.76], [0.79, 3.99, 43.76], [5.0, 1.59, 43.73], [3.71, 6.76, 43.46], [5.24, 7.54, 43.19], [3.58, 2.39, 43.17], [3.58, 5.27, 42.62], [0.8, 4.29, 42.06], [4.99, 5.18, 41.62], [2.2, 5.19, 41.6], [5.55, 0.19, 41.5], [3.69, 2.32, 41.43], [0.91, 2.85, 41.12], [5.22, 1.74, 40.84], [5.22, 6.44, 40.45], [2.43, 2.65, 40.3], [2.42, 5.52, 39.91], [3.7, 6.63, 39.63], [0.9, 6.11, 39.32], [2.76, 3.97, 39.25], [5.0, 1.4, 39.15], [2.2, 1.4, 39.13], [3.59, 0.51, 38.69], [0.79, 1.49, 38.13], [0.79, 6.17, 37.58], [2.45, 3.76, 37.56], [0.92, 2.98, 37.3], [2.21, 5.37, 37.02], [3.58, 0.21, 36.99], [0.79, 0.21, 36.99], [5.0, 5.37, 36.96], [3.71, 2.98, 36.69], [5.24, 3.76, 36.42], [3.58, 6.17, 36.4], [3.56, 1.49, 35.84], [0.79, 0.52, 35.28], [4.97, 1.38, 34.85], [2.19, 1.43, 34.82], [5.55, 3.96, 34.72], [3.71, 6.1, 34.69], [0.93, 6.63, 34.36], [5.23, 5.52, 34.08], [5.19, 2.63, 33.67], [2.46, 6.41, 33.56], [2.41, 1.74, 33.1], [3.7, 2.86, 32.8], [0.82, 2.23, 32.54], [2.85, 0.17, 32.54], [5.0, 5.25, 32.38], [2.24, 5.15, 32.41], [3.63, 4.31, 31.85], [0.83, 5.33, 31.44], [0.85, 2.39, 30.81], [2.55, 0.09, 30.87], [1.13, 6.72, 30.47], [2.29, 1.67, 30.45], [0.89, 4.04, 30.35]], "largest_force_eV_per_A": 0.066}, "notes_on_the_results": {"warnings": ["Si₃N₄'s bare levels, and so the dipole, are those of its partly filled plane, and may be far from a real surface's. So may the line-up, where the crystals hardly bond.", "Alone, the slab of Si₃N₄ has rearranged, moving an atom of N by 1.2 Å. Its bare levels are that slab's, and the work is measured against it."]}, "run_times": ["structure search with the learned potential PET-MAD and D3 (174 atoms): 541 s on 16 vCPUs (AMD EPYC).", "r²SCAN+rVV10 potentials and edges of a bulk crystal in our DFT code, 2 runs (20 to 28 atoms): 8 to 20 s each on 16 vCPUs (AMD EPYC, Intel Xeon).", "HSE06 band edges of a bulk crystal in our DFT code, 2 runs (20 to 28 atoms): 12 to 21 s each on 16 vCPUs (AMD EPYC).", "r²SCAN+rVV10 relaxation of a slab in our DFT code, 3 runs (84 to 174 atoms): 99 to 749 s each on 16 vCPUs (Intel Xeon).", "r²SCAN+rVV10 single point of a slab in our DFT code (174 atoms): 260 s on 60 vCPUs (AMD EPYC).", "r²SCAN+rVV10 single point of a slab in our DFT code, 2 runs (84 to 90 atoms): 69 to 406 s each on 16 vCPUs (Intel Xeon)."]}